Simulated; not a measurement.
{"subject": "Segregation of Zn to the Σ7 (321)[-111] symmetric tilt boundary of Cu (fcc)", "series": ["Guests at the Σ7 (321)[-111] symmetric tilt boundary of Cu (fcc), in which the guest changes", "Zn at the grain boundaries of Cu (fcc), in which the boundary changes", "Zn at the Σ7 (321)[-111] symmetric tilt boundary of fcc metals, in which the host changes"], "method": "Plane-wave PAW r²SCAN, at a cutoff of 450 eV, with no spin–orbit coupling, zero-point energy or entropy. The periodic cell has 200 sites and one guest for every 0.96 nm² of the boundary, 9.1 Å from its images. Its size is fixed, and its second boundary, whose atoms are held, is 12.2 Å away. The learned potential PET-MAD proposed forms at the boundary from 30 starts. r²SCAN relaxed 9 of those forms, mostly the likeliest to be lowest. The perfect crystal, in a cell of 108 sites, was searched likewise. The starts had the guest both on sites and in holes, and an atom that it replaces goes to the perfect crystal. A guest beside a vacancy wasn't tried, and a large one may lie lower there. Relaxations ran to 0.015 eV/Å, looser than the program's default, on 4 k-points with a Gaussian smearing of 0.25 eV. Each energy is a single point on 26 k-points, at a smearing of 0.15 eV, with a search for lower electronic states, extrapolated to no smearing. In those the program solves a few k-points and interpolates to the rest, which isn't its default, and the search's trials take a coarser mesh. The other cells' meshes are about as dense. The other methods are such single points on r²SCAN's lowest structures, scaled to their own volume of Cu: PBEsol (360 eV, lengths × 0.9964) and RPBE (360 eV, lengths × 1.0269). Neighbours are an element's atoms up to 1.25 times as far as its nearest. A segregation energy is a form's energy less that of the guest's lowest form in the perfect crystal, so a negative one means that the boundary binds it. Whether the guest would dissolve or precipitate isn't tested.", "known_errors": "In our tests on 14 cases in metals, twice the area moved the lowest segregation energy by 0.04 eV on average (6% of the mean size, and at most 0.20 eV), and the change in the work of separation by 0.05 eV on average (5% of the mean size, and at most 0.39 eV). Harder searches on other potentials found a form over 0.05 eV lower, in the bulk or at the boundary, in none of 40 random cases, and on the faces in 1 of 40.", "lab_check": "This sort missed its lab check, of segregation energies in metals. Differences between guests' enthalpies in one metal were off by 0.43 eV, or 139% of their measured size. The median of three of our higher-energy boundaries stood for a polycrystal. Ours is the lowest site's energy at 0 K, while a measurement is made hot, and averages over many sites.", "clean_boundary": {"method": "r²SCAN", "crystal": "fcc", "sigma": 7, "disorientation_deg": 38.21, "energy_J_m2": 0.951, "excess_volume_A": 0.25, "work_of_separation_J_m2": 2.79, "roomiest_hole_radius_A": 1.97, "roomiest_hole_radius_in_the_bulk_A": 1.79, "repeat_in_coincidence_cells": 1, "found_by": "A search of 1,609 trials on interatomic potentials, ranked by the learned PET-MAD, varied the grains' slide, the boundary's number of atoms and its repeat, at the crystal's composition. r²SCAN relaxed the lowest candidates, and this is the lowest of those that ended soundly, or the simplest that ties with it."}, "in_the_perfect_crystal": [{"form": "in place of Cu", "r²SCAN": {"site_without_the_guest": {"neighbours": "12 Cu at a mean 2.53 Å", "Voronoi_volume_A3": 11.4}, "guest_to_neighbours_A": {"Cu": [2.54, 2.54, 2.54, 2.54, 2.54, 2.54, 2.54, 2.54, 2.54, 2.54, 2.54, 2.54]}, "guest_Voronoi_volume_A3": 11.6, "largest_move_of_the_host_A": 0.02, "guest_Bader_charge_e": 0.24}}], "at_the_boundary": [{"form": "in place of Cu, 0.8 Å from the plane (the roomiest site)", "such_places_per_nm2": 4.18, "r²SCAN": {"site_without_the_guest": {"neighbours": "12 Cu at a mean 2.64 Å", "Voronoi_volume_A3": 13.2}, "guest_to_neighbours_A": {"Cu": [2.49, 2.56, 2.58, 2.59, 2.6, 2.6, 2.62, 2.68, 2.78, 2.79, 2.86, 2.88]}, "guest_Voronoi_volume_A3": 13.5, "largest_move_of_the_host_A": 0.05, "guest_Bader_charge_e": 0.31, "segregation_energy_eV": -0.13}}, {"form": "in place of Cu, 0.5 Å from the plane", "such_places_per_nm2": 4.18, "r²SCAN": {"site_without_the_guest": {"neighbours": "12 Cu at a mean 2.59 Å", "Voronoi_volume_A3": 12.3}, "guest_to_neighbours_A": {"Cu": [2.46, 2.47, 2.48, 2.58, 2.59, 2.6, 2.61, 2.62, 2.63, 2.67, 2.69, 2.89]}, "guest_Voronoi_volume_A3": 12.6, "largest_move_of_the_host_A": 0.04, "guest_Bader_charge_e": 0.25, "segregation_energy_eV": -0.1}}, {"form": "in place of Cu, 1.1 Å from the plane", "such_places_per_nm2": 4.18, "r²SCAN": {"site_without_the_guest": {"neighbours": "11 Cu at a mean 2.56 Å", "Voronoi_volume_A3": 12.2}, "guest_to_neighbours_A": {"Cu": [2.36, 2.44, 2.46, 2.47, 2.51, 2.57, 2.6, 2.63, 2.64, 2.86, 2.9]}, "guest_Voronoi_volume_A3": 12.6, "largest_move_of_the_host_A": 0.08, "guest_Bader_charge_e": 0.26, "segregation_energy_eV": -0.08}}, {"form": "in place of Cu, 1.8 Å from the plane", "such_places_per_nm2": 4.18, "r²SCAN": {"site_without_the_guest": {"neighbours": "12 Cu at a mean 2.59 Å", "Voronoi_volume_A3": 12.4}, "guest_to_neighbours_A": {"Cu": [2.5, 2.5, 2.51, 2.51, 2.58, 2.58, 2.61, 2.64, 2.64, 2.69, 2.75, 2.79]}, "guest_Voronoi_volume_A3": 12.6, "largest_move_of_the_host_A": 0.03, "guest_Bader_charge_e": 0.28, "segregation_energy_eV": -0.07}}, {"form": "in place of Cu, 0.7 Å from the plane", "such_places_per_nm2": 4.18, "r²SCAN": {"site_without_the_guest": {"neighbours": "11 Cu at a mean 2.52 Å", "Voronoi_volume_A3": 11.8}, "guest_to_neighbours_A": {"Cu": [2.37, 2.45, 2.46, 2.47, 2.49, 2.51, 2.52, 2.55, 2.63, 2.7, 2.84]}, "guest_Voronoi_volume_A3": 12.1, "largest_move_of_the_host_A": 0.04, "guest_Bader_charge_e": 0.2, "segregation_energy_eV": -0.06}}, {"form": "in place of Cu, 0.4 Å from the plane (the tightest site)", "such_places_per_nm2": 4.18, "r²SCAN": {"site_without_the_guest": {"neighbours": "10 Cu at a mean 2.47 Å", "Voronoi_volume_A3": 11.3}, "guest_to_neighbours_A": {"Cu": [2.33, 2.37, 2.37, 2.42, 2.45, 2.47, 2.48, 2.51, 2.64, 2.82]}, "guest_Voronoi_volume_A3": 11.6, "largest_move_of_the_host_A": 0.03, "guest_Bader_charge_e": 0.16, "segregation_energy_eV": -0.04}}], "lowest_form": {"segregation_energy_eV": {"r²SCAN": -0.13, "PBEsol": -0.15, "RPBE": -0.13}, "agreement": "The methods agree on the sign. In r²SCAN, PBEsol and RPBE the boundary binds the guest. They span 0.02 eV, or 13% of the largest."}, "cohesion": {"method": "The cell is parted at the weakest cut that was found for the clean boundary (others may be as weak) by 13 Å of vacuum, with a dipole correction, and relaxed. The change in the work of separation is the guest's energy on the faces less that in its lowest form at the boundary (Rice and Wang's measure), so a positive one strengthens it and a negative one embrittles it. This is ideal brittle parting, with no plasticity, and it matters only as far as the guest gathers there. r²SCAN relaxed 4 of the potential's forms on the faces.", "lab_check": "This sort passed its lab check, of the sign of a guest's effect on cohesion in metals. Most of those measurements are loose, and the size of the change is unchecked.", "with_the_guest_in_its_lowest_form_on_or_just_under_either_face": {"form": "in place of Cu, in the outermost plane of a face", "r²SCAN": {"site_without_the_guest": {"neighbours": "6 Cu at a mean 2.45 Å"}, "guest_to_neighbours_A": {"Cu": [2.47, 2.48, 2.48, 2.5, 2.52, 2.53]}, "largest_move_of_the_host_A": 0.03, "guest_Bader_charge_e": 0.18, "change_in_work_function_eV": -0.02, "segregation_energy_eV": -0.33}, "change_in_work_of_separation_eV_per_guest": {"r²SCAN": -0.19, "PBEsol": -0.2, "RPBE": -0.15}, "at_this_coverage": {"r²SCAN": {"J_m2": -0.03, "percent_of_the_clean_work": -1.1}}, "agreement": "The methods agree on the sign. In r²SCAN, PBEsol and RPBE it lowers the work of separation of the boundary. They span 0.05 eV, or 25% of the largest."}, "with_the_guest_left_where_that_cut_finds_it": {"form": "in place of Cu, 0.7 Å beneath the outermost plane of a face, though open to the vacuum", "r²SCAN": {"site_without_the_guest": {"neighbours": "9 Cu at a mean 2.51 Å"}, "guest_to_neighbours_A": {"Cu": [2.46, 2.49, 2.52, 2.53, 2.54, 2.55, 2.66, 2.68, 2.71]}, "largest_move_of_the_host_A": 0.03, "guest_Bader_charge_e": 0.23, "change_in_work_function_eV": -0.01, "segregation_energy_eV": -0.23}, "change_in_work_of_separation_eV_per_guest": {"r²SCAN": -0.1, "PBEsol": -0.1, "RPBE": -0.06}, "at_this_coverage": {"r²SCAN": {"J_m2": -0.02, "percent_of_the_clean_work": -0.6}}, "agreement": "The methods agree on the sign. In r²SCAN, PBEsol and RPBE it lowers the work of this parting, which isn't the easiest. They span 0.04 eV, or 40% of the largest."}}, "structure": {"about": "The lowest form at the boundary, relaxed in r²SCAN, in Å, from the guest outwards. The boundary is normal to z.", "cell": [[8.258, -3.862, 0.0], [8.258, 7.724, 0.0], [0.0, 0.0, 24.392]], "atoms": "Zn 0.00 0.00 0.00; Cu -2.17 -1.16 0.32; Cu 1.96 0.97 -1.33; Cu -0.12 2.40 -0.94; Cu -2.23 1.29 0.23; Cu 1.61 0.93 1.82; Cu -0.16 -2.59 0.23; Cu 1.95 -1.48 -0.94; Cu 1.72 -1.50 1.41; Cu -0.35 2.37 1.41; Cu -0.13 -1.69 -2.22; Cu -0.10 0.75 -2.76; Cu -2.17 -0.30 -1.87; Cu -0.48 -1.63 2.60; Cu 1.99 2.70 0.33; Cu -0.48 0.78 3.25; Cu -2.54 -0.24 2.41; Cu -2.20 2.17 -2.21; Cu -2.18 -2.89 -1.33; Cu 1.95 -0.63 -3.27; Cu 1.56 -0.62 3.76; Cu 3.98 1.29 0.22; Cu 4.04 -1.15 0.33; Cu -2.55 2.24 2.59; Cu -2.54 -2.96 1.79; Cu -2.06 3.86 -0.05; Cu 3.66 -0.24 2.42; Cu 4.04 -0.29 -1.86; Cu 1.97 3.57 -1.86; Cu -4.25 0.97 -1.32; Cu -0.10 -4.16 -1.86; Cu 1.97 1.86 -3.71; Cu 1.96 -3.12 -2.74; Cu -0.11 3.24 -3.27; Cu -4.26 -1.48 -0.94; Cu 1.59 3.62 2.41; Cu -2.17 -2.00 -3.71; Cu -0.11 -0.89 -4.66; Cu 1.59 -3.08 3.24; Cu -2.17 0.51 -4.20; Cu -0.48 -4.10 2.41; Cu 1.60 1.88 4.17; Cu -4.49 -1.50 1.41; Cu -0.50 3.25 3.75; Cu 3.66 2.24 2.59; Cu -4.60 0.90 1.78; Cu -0.11 4.84 -1.33; Cu -0.08 -5.02 0.33; Cu 4.00 2.18 -2.21; Cu -0.47 4.77 1.79; Cu -0.49 -0.86 5.13; Cu -2.53 -1.98 4.16; Cu -2.55 0.55 4.69; Cu -0.10 -3.36 -4.20; Cu -0.10 1.58 -5.15; Cu -4.24 -0.63 -3.27; Cu 4.13 3.86 -0.05; Cu -0.48 -3.31 4.70; Cu 4.03 -2.00 -3.70; Cu 4.03 0.51 -4.19; Cu -0.48 1.61 5.64; Cu 3.66 -1.99 4.16; Cu -4.23 -3.12 -2.75; Cu -2.17 2.97 -4.65; Cu 1.97 -2.28 -5.14; Cu -2.17 -4.49 -3.27; Cu 3.65 0.55 4.69; Cu 1.96 0.21 -5.64; Cu -4.63 -0.62 3.75; Cu -6.20 -0.01 -0.05; Cu 1.59 -2.25 5.64; Cu 1.58 0.24 6.12; Cu 1.96 4.37 -4.20; Cu -2.56 -4.48 3.76; Cu -4.61 -3.08 3.25; Cu 5.84 2.36 1.41; Cu -2.56 3.00 5.12; Cu -2.16 -1.16 -6.09; Cu 6.08 2.39 -0.94; Cu 5.72 0.78 3.25; Cu 1.58 4.41 4.70; Cu 6.09 0.75 -2.74; Cu 4.02 2.97 -4.66; Cu -6.35 -2.58 0.22; Cu -6.33 -1.69 -2.21; Cu 1.97 2.70 -6.09; Cu -0.10 4.07 -5.64; Cu 3.64 3.00 5.13; Cu -4.23 -2.28 -5.14; Cu -2.17 1.33 -6.57; Cu -0.10 -2.54 -6.57; Cu -4.23 0.21 -5.64; Cu -2.16 -3.65 -5.64; Cu -0.08 -0.06 -7.08; Cu -2.55 -1.14 6.56; Cu 1.58 2.72 6.56; Cu -6.68 -1.63 2.59; Cu -0.49 4.10 6.11; Cu 4.03 -1.16 -6.09; Cu -0.49 -2.50 7.06; Cu -2.55 -3.62 6.12; Cu -0.48 -0.04 7.55; Cu 3.65 -1.14 6.56; Cu -4.61 -2.25 5.64; Cu -2.55 1.36 7.06; Cu -4.61 0.24 6.11; Cu 4.03 1.32 -6.57; Cu -0.09 2.39 -7.51; Cu -6.30 -0.89 -4.66; Cu -0.10 -5.03 -6.09; Cu 1.97 -1.48 -7.51; Cu 3.64 1.36 7.06; Cu 6.10 1.58 -5.14; Cu 5.72 1.61 5.64; Cu -0.48 -5.00 6.56; Cu 1.58 -1.43 8.01; Cu 1.98 -3.93 -7.08; Cu 1.96 1.05 -8.04; Cu -0.49 2.43 8.01; Cu -6.69 -0.86 5.13; Cu 1.58 -3.90 7.55; Cu 1.58 1.08 8.50; Cu -2.13 -0.31 -8.45; Cu -4.22 -1.48 -7.51; Cu -2.17 -2.81 -8.04; Cu 4.05 3.80 -7.08; Cu 7.79 1.88 4.16; Cu -0.09 -1.71 -8.96; Cu -4.23 1.05 -8.04; Cu 8.16 1.86 -3.70; Cu 3.65 3.83 7.55; Cu -2.55 -0.30 8.93; Cu -2.55 -2.78 8.50; Cu 6.11 -0.06 -7.08; Cu -4.61 -1.43 8.01; Cu 4.06 -0.31 -8.45; Cu 1.99 3.55 -8.45; Cu -0.07 -4.17 -8.45; Cu -0.11 4.92 -8.04; Cu -6.29 -2.54 -6.57; Cu -2.15 2.15 -8.96; Cu 5.71 -0.04 7.55; Cu -0.49 -1.67 9.46; Cu -0.09 0.69 -9.62; Cu 3.65 -0.30 8.93; Cu -4.62 1.08 8.50; Cu 1.58 3.57 8.93; Cu -0.49 4.94 8.50; Cu -0.48 -4.16 8.93; Cu 6.10 2.39 -7.51; Cu 1.97 -0.69 -9.79; Cu -0.47 0.77 9.99; Cu -6.68 -2.50 7.06; Cu -2.56 2.19 9.46; Cu 4.04 2.15 -8.96; Cu 5.71 2.43 8.01; Cu -0.09 3.17 -9.79; Cu 1.98 -3.17 -9.62; Cu 3.64 2.19 9.46; Cu 1.56 -0.63 10.34; Cu 1.60 -3.10 9.99; Cu -4.22 -0.69 -9.79; Cu 1.97 2.03 -10.41; Cu -2.16 -1.84 -10.41; Cu -0.50 3.24 10.34; Cu -4.22 -3.17 -9.62; Cu -2.15 -4.55 -9.79; Cu -2.29 0.57 -10.79; Cu -6.28 -1.71 -8.96; Cu 1.58 1.97 10.87; Cu -0.22 -3.30 -10.79; Cu 4.04 -1.84 -10.41; Cu -2.55 -1.89 10.87; Cu -4.63 -0.63 10.34; Cu 6.10 0.69 -9.62; Cu -4.60 -3.10 9.99; Cu 3.90 0.57 -10.79; Cu 5.73 0.77 9.99; Cu -2.55 0.55 11.26; Cu -2.57 -4.49 10.34; Cu 3.64 -1.89 10.87; Cu -6.69 -1.67 9.46; Cu -0.49 -3.31 11.26; Cu 1.84 4.43 -10.79; Cu 3.64 0.55 11.26; Cu -0.09 -5.70 -10.41; Cu 1.54 0.23 -11.86; Cu -0.45 1.66 -11.98; Cu -0.60 -0.92 12.13; Cu 1.58 4.41 11.26; Cu 1.62 -2.20 -11.98; Cu -0.52 4.10 -11.86; Cu -2.59 -3.63 -11.86; Cu -4.65 0.23 -11.86; Cu -2.66 2.95 12.13; Cu 3.53 2.95 12.13; Cu -4.57 -2.20 -11.98; Cu 5.75 1.66 -11.98; Cu 7.77 1.97 10.87; Cu -6.79 -0.92 12.13"}, "run_times": ["relaxations with the learned potential PET-MAD, which propose the guest's sites, 3 runs (108 to 200 atoms): 167 to 267 s each on 16 vCPUs (AMD EPYC).", "r²SCAN relaxation, 4 runs (108 to 109 atoms): 78 to 178 s each on 8 vCPUs (AMD EPYC).", "r²SCAN single point, with a search for lower electronic states, in the DFT code (108 atoms): 354 s on 16 vCPUs (AMD EPYC).", "r²SCAN single point, with a search for lower electronic states, in the DFT code, 3 runs (108 to 200 atoms): 32 to 103 s each on one H200.", "PBEsol stresses of the perfect crystal, for its lattice, in the DFT code (1 atoms): 4 s on 16 vCPUs (AMD EPYC).", "PBEsol single point, with a search for lower electronic states, in the DFT code, 2 runs (108 atoms): 319 to 584 s each on 8 vCPUs (AMD EPYC).", "RPBE stresses of the perfect crystal, for its lattice, in the DFT code (1 atoms): 5 s on 16 vCPUs (AMD EPYC).", "RPBE single point, with a search for lower electronic states, in the DFT code, 2 runs (108 atoms): 466 to 612 s each on 8 vCPUs (AMD EPYC).", "r²SCAN relaxation, 16 runs (200 to 201 atoms): 145 to 686 s each on 16 vCPUs (AMD EPYC, AMD EPYC 9755, Intel Xeon).", "r²SCAN single point, with a search for lower electronic states, in the DFT code, 9 runs (200 to 201 atoms): 63 to 116 s each on one H100.", "PBEsol single point, with a search for lower electronic states, in the DFT code, 3 runs (200 atoms): 35 to 41 s each on one H100.", "PBEsol single point, with a search for lower electronic states, in the DFT code, 2 runs (200 atoms): 28 to 39 s each on one H200.", "RPBE single point, with a search for lower electronic states, in the DFT code, 3 runs (200 atoms): 39 to 41 s each on one H100.", "RPBE single point, with a search for lower electronic states, in the DFT code, 2 runs (200 atoms): 29 to 41 s each on one H200.", "r²SCAN relaxation (200 atoms): 13 s on one H100."]}